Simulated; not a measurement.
{"formula": "FrAgPaSe3", "space_group": "Cmcm", "property": "orbital make-up of the electronic states", "method": {"name": "r²SCAN+rVV10, with Löwdin's projections of the states", "program": "our DFT code", "known_error": "In our tests on 61 crystals, our DFT code and VASP agreed within 0.05 eV on a centre and 1 point on a share nine times in ten, but another choice of orbitals often changes a share by 10 to 60% of itself, and typically moves a centre by 0.1 eV, or by 0.3 for an early metal's d and 0.7 for a metal's p."}, "notes": ["Our DFT code projects the states on free atoms' orbitals, made orthogonal by Löwdin's method, and our own script averages over energy, so counts and shares are approximate.", "A shell's centre is the mean energy of the middle 80% of its filled states, over all its element's atoms, and its marks are the means around their 10% and 90% points. Its count includes its share of the bonds, so a formally empty shell has one too.", "Energies are from the valence-band top, and states are counted down to −12 eV, or −17 for Pa 6d and Se 4p. A shell may have gaps between its marks, so its centre is a mean and needn't be a level. Weight in a distant band can pull a mark far out, and the centre too.", "In reality the 5f states of Pa are much changed by spin–orbit coupling and by correlation, which are left out, so their figures are only a rough guide.", "The shares of the highest filled and the lowest empty state are means over any states that are degenerate with them. Those within 0.3 eV can differ, since a flatter band nearby can outweigh that state.", "The rest of the states lies in shells that aren't named, such as most elements' outer s, or in no orbital, as between the atoms. Most metals' empty p shells aren't projected on, so their neighbours' counts and shares take in part of that weight.", "The d shell of Pa is wide enough to take in part of the neighbours' states, so its weight in the filled states can be too high.", "These states are calculated without spin–orbit coupling, which would split Se 4p.", "The remaining notes are on the crystal's structure and ground state.", "Nearly all the compounds of Fr from which the hull is built are copies of like elements' compounds, so a missing competing phase is likelier than usual.", "Few compounds of Pa have been made, so a missing competing phase is likelier than usual.", "A partly filled 5f shell has several states in r²SCAN, and a calculation can end in one that is up to 0.1 eV per atom above the lowest, with another gap and another ranking of the magnetic orders.", "r²SCAN puts the filled 5f levels of protactinium too high and the empty ones too low, so the real gap may be much wider than r²SCAN's.", "With spin–orbit coupling a gap in r²SCAN+rVV10 is usually too narrow, so it needn't be nearer the real one than the gap without.", "r²SCAN+rVV10 can choose the wrong magnetic order, or give one to a crystal that really has none."], "caution": "The crystal's structure or ground state is in some doubt; see the notes after the results.", "structure": {"cell": {"a": 4.285, "b": 15.914, "c": 10.982}, "sites": [["Fr", "4c", 0, 0.2553, 0.25], ["Ag", "4c", 0, 0.5416, 0.25], ["Pa", "4a", 0, 0, 0], ["Se", "4c", 0, 0.9422, 0.25], ["Se", "8f", 0, 0.3806, 0.5405]], "relaxed_in": "r²SCAN+rVV10", "starting_structure": "a guess, made by putting other elements into another crystal's structure, with its cell estimated from like compounds, by learned potentials and a fit to DFT's volumes"}, "values": {"filled_shells": {"Ag 4d": {"electrons_per_atom": 9.7, "centre_eV": -4.8, "lower_mark_eV": -5.4, "upper_mark_eV": -2.6}, "Pa 6d": {"electrons_per_atom": 2.5, "centre_eV": null, "lower_mark_eV": null, "upper_mark_eV": -2.4}, "Pa 5f": {"electrons_per_atom": 1.9, "centre_eV": -0.96, "lower_mark_eV": -3.0, "upper_mark_eV": 0.0}, "Se 4p": {"electrons_per_atom": 4.6, "centre_eV": -3.13, "lower_mark_eV": -5.2, "upper_mark_eV": -1.8}}, "shares_within_0.3_eV_of_the_valence_band_top_percent": {"Pa 5f": 98, "Se 4p": 1, "Ag 4d": 1}, "shares_within_0.3_eV_of_the_conduction_band_bottom_percent": {"Pa 5f": 83, "Pa 6d": 7, "Se 4p": 5, "the rest": 5}, "shares_of_the_highest_filled_state_percent": {"Pa 5f": 98, "Se 4p": 1, "Ag 4d": 1}, "shares_of_the_lowest_empty_state_percent": {"Pa 5f": 79, "Pa 6d": 13, "Se 4p": 3, "Ag 4d": 1, "the rest": 4}}, "ground_state": {"method": "r²SCAN+rVV10", "program": "our DFT code", "energy_above_hull_meV_per_atom": 5, "magnetic_order": "antiferromagnetic"}, "notes_on_the_results": {"notes": ["Part of Pa 6d lies far down, among the s bands, which pull its lower mark down to −13.3 eV, and can pull its centre too, which comes out at −4.78 eV, so neither is given as a value.", "The remaining notes are on the crystal's structure and ground state.", "The ground state's moments on protactinium are the spins alone, without the orbital moments that spin–orbit coupling brings. The real moments on protactinium, and their order, may be quite different, or they may vanish.", "The ground state's band edges weren't searched for again with spin–orbit coupling, so its gap with that may be too wide."]}, "run_times": {"this_property": ["Our DFT code, r²SCAN+rVV10 single point with density of states (24 atoms, 48 k-points, 245-point k-mesh for the density of states, spin-polarised): 8.4 min on 16 vCPUs (Intel Xeon)."]}}